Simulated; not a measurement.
{"film": "amorphous In–Ga–Zn oxide (In:Ga:Zn = 3:1:1)", "defect": "one added O", "series": "Added O atoms in amorphous In–Ga–Zn oxide (In:Ga:Zn = 3:1:1), from site to site", "method": "Plane-wave PAW DFT in our DFT code, at the one k-point (¼, ¼, ¼) and at the film's own fixed lattice. r²SCAN found the structures, with the middle of a smooth cutoff at 330 eV in the searches and then at 540 eV. HSE06, DD-PBE0 and HISS are single points at those structures, at 510 eV. DD-PBE0 has 1/ε∞ = 0.26 of exact exchange, by the film's calculated ε∞, and HISS is a double range-separated hybrid. An even number of electrons was relaxed without spin, and then tested for a lower magnetic state in r²SCAN, but in the hybrids only at a peroxide's saddles with a narrow gap. \"HSE06, relaxed\" is no single point, but has each structure converged again in HSE06. At each charge DFT relaxed starting structures about the site. Where a first round of those gave a form of the wanted sort, with an even number of electrons, a learned potential proposed more. The lowest form of that sort was taken, which needn't be the lowest in the cell. Where hops were searched, it then settled, step by step, into any lower minimum that it reaches with its charge kept, either over less than 0.2 eV or, if that minimum is no hop away, by a way no higher than its lowest hop. The film wasn't annealed about it. At −2 the added O is an oxide ion like the rest, and is taken to be the one that is left over when all O are matched to the perfect film's sites by the least movement. At 0 two O are bonded, as a peroxide. The first starts lay within about 3.5 Å of the chosen O, and were followed wherever they relaxed to. The charge −1, which has one hole within 4.2 Å of the added O, was searched from their forms. A single hole counts as trapped if two atoms have at least 0.45 of its spin in r²SCAN, by Hirshfeld's moments. r²SCAN tends to spread a hole, and to distort the film too little about it. It may find none where a hybrid would, and the hybrids' single points may bind one too weakly. That, or a missed form, would make the correlation energy U too low. So a hole was also relaxed in HSE06 directly, with the metals pushed back from one O near the defect, and the spin set there. It began from r²SCAN's lowest minimum, or from the form with no hole, and r²SCAN's starts may include its result. In \"HSE06, relaxed\", levels and comparisons between sites take the lower of the two forms, unless that hole went over 4.2 Å away. Where it's over 0.1 eV the lower, those comparisons leave out the other methods' values that involve this charge, as a film's means always do. They leave out those values in every method where HSE06's hole didn't stay at the defect, and r²SCAN's lies over 0.2 eV above one that spread or went elsewhere. A hop moves the defect by over 1.5 Å, or changes which anions are bonded to each other. It keeps its charge all the way, and in r²SCAN has a barrier back of at least 0.15 eV. Ways on which the charge leaves for a band weren't aimed at, and don't count. An oxide ion often moves by pushing on the next, so any O within 3 Å of it may make that move. But where the spare's own place moves no more than 1.5 Å, it's called a rearrangement, and isn't ranked among the ion's hops. A peroxide's paths were searched without spin, so a lower one on which its two holes part would be missed. A hop's barrier is r²SCAN's highest saddle over the start, with no zero-point energy or correction for images. Where it has several, those within 0.1 eV of that one were tested too, and some lower ones, as where its prefactor is large. So was every saddle at which a peroxide's bond is over 1.6 Å long, or shared with a third O, as the hybrids raise those. Its rate adds the waiting time over any of them that lengthens the wait by a quarter or more in some method. An untested one may still be the slowest. A rate is along that one way, and counts no time in any minimum but the start. A hop's end may fall further. A single hop may be undone, so these aren't the activation energies of diffusion. Climbing-image nudged elastic bands (NEBs) ran towards the likeliest neighbouring minima. A saddle was sought at each hump, and any that converged was relaxed down both sides, until saddles, or NEBs with no hump, joined the two ends, or a few rounds had run. The lowest hops found are given, with each sort of end in turn. Rates are from harmonic transition-state theory with quantum modes and no thermal expansion, times Skodje and Truhlar's tunnelling factor for a parabolic barrier. A prefactor is one saddle's rate divided by exp(−barrier/kT), so it includes the zero-point energy, which the barrier leaves out. Every method's rate has r²SCAN's prefactor, in which any other mode within 15 cm⁻¹ of zero counts as 15. The modes are the whole cell's, at the lower cutoff. Structures and charges are r²SCAN's. A way that was still unjoined after a few rounds of NEBs was dropped, unless those put it under every joined hop, in which case more were run. In, Ga and Zn count as bonded to O, F or N within 2.65, 2.35 and 2.5 Å, and to Cl within 0.35 more. Two anions are bonded within 2.1 Å, or 2.3 with Cl. A metal's count of O leaves out an added O₂. Its bond to O is broken or made if it passes that length by 0.15 Å on both sides.", "film's_making": "The film is modelled by 8 cubic, periodic and stoichiometric cells of 168 atoms, with no surface and no hydrogen of their own. A learned potential cooled each from a melt, at 10 K/ps from 1,900 to 700 K, at no pressure. r²SCAN relaxed the cells to zero pressure, though a cube keeps a shear stress of about 1 GPa, and aged them: it put a vacancy (neutral, and +2) or a proton at each O, or a hydride beside each metal atom, relaxed, undid that and relaxed again, and kept any form that was over 0.04 eV lower with no O–O or metal–metal bond. A wider search can still find lower ones. A sputtered or ALD film isn't made so, and its structure may differ.", "known_errors": "At 14 sites of seven such defects in two compositions, r²SCAN's search was repeated with about twice the starts and paths. Two, of F and Cl in an O's place, found lower starts and hadn't ended. Of the others' 14 lowest barriers, eight stayed within 0.05 eV, and six fell, by 3 to 23%, so a lower hop is often missed. Converged again in cells four times as large, in r²SCAN at the lower cutoff, 13 barriers moved by 0.06 eV (root mean square; 4% of their mean), and one of them by about 20%. Another, which moves 26 atoms, didn't converge there. At the same structures, 94 r²SCAN barriers, none of them O₂'s, differed in VASP by 0.05 eV (root mean square; 4% of their mean), and the oxide ion's by 9%. Against the RPA at the same structures, 131 barriers of F, Cl, N₂ and the oxide ion differed by 8% in r²SCAN, 4% in HSE06, 5% in DD-PBE0 and 14% in HISS (root mean squares, over their mean of 1.3 eV). But 31 of a peroxide were on average 5% under the RPA's in r²SCAN, and 28% over it in HSE06, 33% in DD-PBE0 and 55% in HISS. These defects' prefactors weren't tested, and nor was the harmonic approximation.", "lab_check": "We know of no measured barrier or rate that is surely this defect's, so these values are unchecked.", "cell": {"atoms": "In42 Ga14 Zn14 O98", "side_Å": 13.01, "film's_density_g/cm³": 6.27}, "site": "cell 1, site 124, an O that was chosen at random, apart from its cell's others", "charges": [{"charge": "−2", "start": {"it_is": "an oxide ion", "its_anions": [{"atom": "O", "its_metals_(and_how_many_O_each_has)": "Ga at 1.88 Å (5 O), Ga at 1.91 Å (5 O), In at 2.06 Å (5 O)", "Bader_charge_e": -1.33}]}, "other_charges'_lowest_forms,_with_electrons_at_the_conduction_edge": {"0": {"away_Å": 6.0, "over_this_start,_with_that_move_but_no_barrier_eV": {"r²SCAN": 1.42, "HSE06": 1.6, "DD-PBE0": 2.28, "HISS": 2.35, "HSE06, relaxed": 1.65}}, "−1": {"away_Å": 0.1, "over_this_start,_with_that_move_but_no_barrier_eV": {"r²SCAN": 0.96, "HSE06": 1.51, "DD-PBE0": 1.89, "HISS": 2.2, "HSE06, relaxed": 1.43}}}, "search": "22 relaxations at neighbouring places, 17 NEBs and 14 saddles, some of which may be the same", "hops": [{"hop": "the spare oxide ion moves on", "the_spare's_place_moves,_whichever_O_takes_it,_by_Å": 5.34, "saddles_on_the_way": 1, "film's_change": {"furthest_move": "O by 2.91 Å", "move_over_0.5_Å": "5 O, 2 In and 1 Zn", "bonds_broken": "5 In–O, 2 Ga–O and 1 Zn–O", "bonds_made": "4 In–O and 3 Zn–O"}, "saddle": {"its_unstable_mode_moves_most": "O", "moving_O's_metals": "Zn at 1.95 Å (4 O), In at 2.07 Å (4 O), Zn at 2.32 Å (5 O)", "atoms_within_3.5_Å_of_the_moving_O_xyz": "O 0.00 0.00 0.00; Zn -1.22 1.50 0.24; In 1.67 -0.72 0.99; Zn 1.45 1.62 -0.82; O 2.35 1.23 0.91; O 1.36 0.44 -2.51; O -0.03 2.93 -0.55; O -2.44 1.26 -1.33; O -1.74 -1.72 -1.93; In -0.15 -1.03 -3.02; O 0.33 -3.10 0.81; O -1.25 -1.16 2.84; In -1.49 -2.96 -0.21; O 2.78 -1.82 -0.46", "imaginary_wavenumber_cm⁻¹": 51}, "end": {"it_is": "an oxide ion", "its_anions": [{"atom": "O", "its_metals_(and_how_many_O_each_has)": "In at 2.12 Å (5 O), Zn at 2.21 Å (4 O), In at 2.31 Å (6 O), In at 2.52 Å (6 O)", "Bader_charge_e": -1.27}]}, "end_over_the_start_eV": {"r²SCAN": 1.27, "HSE06": 1.47, "DD-PBE0": 1.49, "HISS": 1.75}, "barrier_eV": {"r²SCAN": 1.53, "HSE06": 1.66, "DD-PBE0": 1.68, "HISS": 1.89, "HSE06, relaxed": 1.62}, "barrier's_range_across_methods": {"eV": 0.35, "percent_of_their_mean": 21}, "zero-point_change_eV": -0.06, "rates": {"100 °C": {"prefactor_THz": 240.0, "log10_of_the_rate_per_second": {"r²SCAN": -6.3, "HSE06": -8.0, "DD-PBE0": -8.3, "HISS": -11.1, "HSE06, relaxed": -7.4}, "range_in_decades": 4.8}, "250 °C": {"prefactor_THz": 200.0, "log10_of_the_rate_per_second": {"r²SCAN": -0.5, "HSE06": -1.6, "DD-PBE0": -1.9, "HISS": -3.9, "HSE06, relaxed": -1.3}, "range_in_decades": 3.4}, "400 °C": {"prefactor_THz": 190.0, "log10_of_the_rate_per_second": {"r²SCAN": 2.8, "HSE06": 1.9, "DD-PBE0": 1.7, "HISS": 0.2, "HSE06, relaxed": 2.2}, "range_in_decades": 2.7}}, "notes": ["At the end, relaxing in HSE06 led to another structure, with a move of 0.5 Å, so that has no value."]}, {"hop": "the spare oxide ion moves on", "the_spare's_place_moves,_whichever_O_takes_it,_by_Å": 6.93, "saddles_on_the_way": 1, "film's_change": {"furthest_move": "O by 2.58 Å", "move_over_0.5_Å": "7 O and 2 Zn", "bonds_broken": "3 In–O, 3 Ga–O and 3 Zn–O", "bonds_made": "4 In–O and 5 Zn–O"}, "saddle": {"its_unstable_mode_moves_most": "O", "moving_O's_metals": "Ga at 1.79 Å (4 O), Ga at 1.95 Å (5 O), Zn at 2.15 Å (4 O)", "atoms_within_3.5_Å_of_the_moving_O_xyz": "O 0.00 0.00 0.00; Ga 0.59 -1.63 0.43; Ga -0.11 1.60 1.11; Zn 1.36 1.07 -1.27; O 1.71 1.92 0.42; O -1.62 2.22 0.23; O 1.09 -2.45 -1.21; O -0.96 -2.71 0.67; O -0.51 0.90 2.84; In -2.69 -1.54 0.23; O 0.01 2.28 -2.16; O 1.09 -2.08 2.13; O -0.98 -0.52 -3.01; O 2.30 -0.12 -2.48", "imaginary_wavenumber_cm⁻¹": 54}, "end": {"it_is": "an oxide ion", "its_anions": [{"atom": "O", "its_metals_(and_how_many_O_each_has)": "Zn at 1.92 Å (4 O), Zn at 2.00 Å (5 O), In at 2.01 Å (6 O), In at 2.16 Å (6 O)", "Bader_charge_e": -1.29}]}, "end_over_the_start_eV": {"r²SCAN": 0.98, "HSE06": 0.98, "DD-PBE0": 0.97, "HISS": 0.88, "HSE06, relaxed": 0.96}, "barrier_eV": {"r²SCAN": 1.66, "HSE06": 1.58, "DD-PBE0": 1.57, "HISS": 1.49, "HSE06, relaxed": 1.57}, "barrier's_range_across_methods": {"eV": 0.16, "percent_of_their_mean": 10}, "zero-point_change_eV": 0.05, "rates": {"100 °C": {"prefactor_THz": 0.49, "log10_of_the_rate_per_second": {"r²SCAN": -10.7, "HSE06": -9.6, "DD-PBE0": -9.5, "HISS": -8.5, "HSE06, relaxed": -9.6}, "range_in_decades": 2.2}, "250 °C": {"prefactor_THz": 0.66, "log10_of_the_rate_per_second": {"r²SCAN": -4.1, "HSE06": -3.4, "DD-PBE0": -3.3, "HISS": -2.6, "HSE06, relaxed": -3.4}, "range_in_decades": 1.6}, "400 °C": {"prefactor_THz": 0.75, "log10_of_the_rate_per_second": {"r²SCAN": -0.5, "HSE06": 0.1, "DD-PBE0": 0.1, "HISS": 0.7, "HSE06, relaxed": 0.1}, "range_in_decades": 1.2}}}], "barriers_of_the_other_hops_that_were_found,_in_r²SCAN_at_the_lower_cutoff_eV": [1.9], "notes": ["In r²SCAN, HSE06 and relaxed HSE06, another charge's lowest form lies under the top of every hop that was found, so it may sooner change its charge. Doing so in place may take more."]}, {"charge": "0", "start": {"it_is": "a peroxide ion", "bonds": ["O–O at 1.478 Å"], "its_anions": [{"atom": "O", "its_metals_(and_how_many_O_each_has)": "In at 2.11 Å (5 O), In at 2.11 Å (5 O)", "Bader_charge_e": -0.71}, {"atom": "O", "its_metals_(and_how_many_O_each_has)": "Zn at 2.06 Å (4 O), In at 2.15 Å (6 O)", "Bader_charge_e": -0.67}]}, "other_charges'_lowest_forms,_with_electrons_at_the_conduction_edge": {"−1": {"away_Å": 5.9, "over_this_start,_with_that_move_but_no_barrier_eV": {"r²SCAN": -0.46, "HSE06": -0.09, "DD-PBE0": -0.39, "HISS": -0.15, "HSE06, relaxed": -0.22}}, "−2": {"away_Å": 6.0, "over_this_start,_with_that_move_but_no_barrier_eV": {"r²SCAN": -1.42, "HSE06": -1.6, "DD-PBE0": -2.28, "HISS": -2.35, "HSE06, relaxed": -1.65}}}, "search": "36 relaxations at neighbouring places, 10 NEBs and 12 saddles, some of which may be the same", "hops": [{"hop": "the O–O bond passes to another pair of O", "saddles_on_the_way": 1, "film's_change": {"furthest_move": "O by 0.93 Å", "move_over_0.5_Å": "4 O and 2 In", "bonds_broken": "2 In–O, 1 Ga–O and 1 Zn–O", "bonds_made": "4 In–O"}, "saddle": {"its_unstable_mode_moves_most": "O", "bonds": ["O–O at 2.036 Å", "O–O at 1.892 Å"], "its_anions": [{"atom": "O", "its_metals_(and_how_many_O_each_has)": "In at 2.10 Å (6 O), In at 2.21 Å (6 O), Zn at 2.41 Å (5 O), Zn at 2.49 Å (5 O)", "Bader_charge_e": -1.05}, {"atom": "O", "its_metals_(and_how_many_O_each_has)": "In at 2.05 Å (5 O), In at 2.10 Å (6 O)", "Bader_charge_e": -0.97}, {"atom": "O", "its_metals_(and_how_many_O_each_has)": "Zn at 2.07 Å (5 O), In at 2.23 Å (6 O), In at 2.45 Å (6 O)", "Bader_charge_e": -0.68}], "moving_O's_metals": "Zn at 2.07 Å (5 O), In at 2.23 Å (6 O), In at 2.45 Å (6 O)", "atoms_within_3.5_Å_of_the_moving_O_xyz": "O 0.00 0.00 0.00; O 0.95 0.94 -1.34; O -1.56 -0.49 1.22; Zn -0.55 -1.92 -0.56; In 2.06 -0.22 0.83; In -0.96 0.65 -2.16; O -2.08 -1.13 -1.51; O -0.53 2.66 0.89; In -2.30 1.57 0.88; O 0.99 -0.33 2.74; O 0.68 -2.44 -1.90; O -0.36 -3.03 1.05; O 2.51 1.78 1.07; In -0.70 -1.70 2.70; In 2.36 0.05 -2.54", "imaginary_wavenumber_cm⁻¹": 311}, "end": {"it_is": "a peroxide ion", "bonds": ["O–O at 1.485 Å"], "its_anions": [{"atom": "O", "its_metals_(and_how_many_O_each_has)": "In at 2.20 Å (6 O), In at 2.25 Å (6 O)", "Bader_charge_e": -0.71}, {"atom": "O", "its_metals_(and_how_many_O_each_has)": "Zn at 2.10 Å (4 O), In at 2.20 Å (6 O), In at 2.45 Å (6 O)", "Bader_charge_e": -0.71}]}, "end_over_the_start_eV": {"r²SCAN": -0.05, "HSE06": 0.05, "DD-PBE0": 0.05, "HISS": 0.07, "HSE06, relaxed": 0.02}, "barrier_eV": {"r²SCAN": 0.91, "HSE06": 1.44, "DD-PBE0": 1.48, "HISS": 1.91, "HSE06, relaxed": 1.42}, "barrier's_range_across_methods": {"eV": 1.0, "percent_of_their_mean": 70}, "zero-point_change_eV": -0.08, "rates": {"100 °C": {"prefactor_THz": 380.0, "log10_of_the_rate_per_second": {"r²SCAN": 2.3, "HSE06": -4.9, "DD-PBE0": -5.5, "HISS": -11.2, "HSE06, relaxed": -4.6}, "range_in_decades": 13.5}, "250 °C": {"prefactor_THz": 270.0, "log10_of_the_rate_per_second": {"r²SCAN": 5.7, "HSE06": 0.6, "DD-PBE0": 0.1, "HISS": -3.9, "HSE06, relaxed": 0.7}, "range_in_decades": 9.6}, "400 °C": {"prefactor_THz": 230.0, "log10_of_the_rate_per_second": {"r²SCAN": 7.6, "HSE06": 3.6, "DD-PBE0": 3.3, "HISS": 0.1, "HSE06, relaxed": 3.7}, "range_in_decades": 7.5}}}], "barriers_of_the_other_hops_that_were_found,_in_r²SCAN_at_the_lower_cutoff_eV": [1.13, 1.2, 1.62, 1.67, 1.85, 2.11, 2.5], "notes": ["In r²SCAN, HSE06, DD-PBE0, HISS and relaxed HSE06, another charge's lowest form lies under the top of every hop that was found, so it may sooner change its charge in a film that has free electrons. Doing so in place may take more."]}], "note_on_the_runs": "A run of rough relaxations has up to four, with the time of all and the steps of the longest.", "run_times": ["rough r²SCAN relaxations of a search, in our DFT code, 15 runs (169 atoms): 409 to 2,904 s each on 4 vCPUs (AMD EPYC, Intel Xeon).", "rough r²SCAN bands, with their saddles and descents, in our DFT code, 27 runs (169 atoms): 313 to 3,570 s each on 4 vCPUs (AMD EPYC, AMD EPYC 9755, Intel Xeon).", "r²SCAN saddle search and single point, in our DFT code, 3 runs (169 atoms): 269 to 493 s each on 8 vCPUs (AMD EPYC 9755).", "single points in HSE06, DD-PBE0, HISS, with the search for lower states, in our DFT code, 6 runs (169 atoms): 39 to 51 s each on one H100.", "HSE06 saddle search and single point, in our DFT code, 3 runs (169 atoms): 32 to 42 s each on one H100.", "r²SCAN relaxation and single point, in our DFT code, 3 runs (169 atoms): 242 to 327 s each on 8 vCPUs (AMD EPYC 9755).", "HSE06 relaxation and single point, in our DFT code, 3 runs (169 atoms): 22 to 26 s each on one H100.", "the whole cell's rough r²SCAN force constants, by finite differences, in our DFT code, 5 runs (169 atoms): 177 to 222 s each on one H100."]}